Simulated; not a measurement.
{"formula": "Y4Cu5As8", "space_group": "Amm2", "property": "plasma frequency and Fermi velocity", "method": {"name": "r²SCAN", "program": "The DFT code and BoltzTraP2 26.3.1", "known_error": "In our tests on 28 metals, its plasma frequencies missed the measured ones by 13% in the median and were mostly too high, most of all in the magnets Fe and FeSn, at 1.7 and 2.6 times the measured."}, "notes": ["BoltzTraP2 interpolated the bands from 335 irreducible k-points. The sums over the Fermi surface are at 300 K, without spin–orbit coupling. The plasma frequency is Drude's, unscreened. All electrons are taken to have one mean free path λ, which isn't calculated. Correlations that make electrons heavier are left out."], "structure": {"cell": {"a": 5.61, "b": 5.607, "c": 19.783}, "sites": [["Y", "2a", 0, 0, -0.0003], ["Y", "2a", 0, 0, 0.2408], ["Y", "2b", 0.5, 0, 0.5], ["Y", "2b", 0.5, 0, 0.7404], ["Cu", "2a", 0, 0, 0.558], ["Cu", "8f", 0.2588, 0.2397, 0.8698], ["As", "2a", 0, 0, 0.4396], ["As", "2a", 0, 0, 0.7915], ["As", "2b", 0.5, 0, 0.2926], ["As", "2b", 0.5, 0, 0.9516], ["As", "8f", 0.2648, 0.2339, 0.1228]], "relaxed_in": "r²SCAN", "starting_structure": "a guess, made by putting other elements into another crystal's structure, and relaxing or resizing it with learned potentials"}, "values": {"plasma_frequency_eV": 3.98, "rms_fermi_velocity_1e5_m_per_s": 9.09, "resistivity_times_mean_free_path_1e-16_ohm_m2": 32.3, "lowest_plasma_frequency_eV": 0.86, "highest_plasma_frequency_eV": 4.92, "resistivity_times_mean_free_path_along_best_axis_1e-16_ohm_m2": 21.5, "resistivity_times_mean_free_path_along_worst_axis_1e-16_ohm_m2": 413}, "ground_state": {"method": "r²SCAN", "program": "dft", "energy_above_hull_meV_per_atom": 42, "magnetic_order": "none"}, "notes_on_the_results": {"notes": ["The plasma frequency is 4.92 eV along a, 4.75 along b and 0.86 along c, with a root mean square of 3.98. On their own k-mesh, these sums have 0.13 states per eV and atom at the Fermi level.", "The resistivity times λ is 21.5 × 10⁻¹⁶ Ω m² along a, 22.9 along b and 413 along c, with a harmonic mean of 32.3."]}, "run_times": {"this_property": ["r²SCAN single point with band energies, 5 runs (17 atoms, 189 k-points): from 26 s (bands at 56 k-points) to 1.8 min (bands at 320 k-points) on 16 vCPUs, summing to 5.3 min.", "BoltzTraP2, band interpolation and Boltzmann transport, 3 runs (17 atoms, 6 bands): from 7 s (56 irreducible k-points) to 8 s (335 irreducible k-points) on 4 vCPUs (AMD EPYC), summing to 23 s.", "Together these used 86 vCPU-minutes."]}}